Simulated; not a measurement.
{"formula": "Fr2KGdF6", "space_group": "P-1", "property": "Bader charges", "method": {"name": "r²SCAN, with Bader's analysis of the density", "program": "our DFT code", "known_error": "In our tests on over 100 crystals, our DFT code's and VASP's mean charges of an element differed by 0.01 e in the median, and by about 0.3 e at most, in perchlorates, where our DFT code's match a calculation with all the electrons."}, "notes": ["A Bader charge is not an oxidation state: in a salt it's usually smaller, and in an alloy it also counts how the atoms share the space.", "Our own script averages the atoms' charges, and gives any maximum of the density on a bond between two like atoms of a non-metal or metalloid to those atoms.", "The values leave out spin–orbit coupling.", "The remaining notes are on the crystal's structure and ground state.", "The crystal's structure is within 0.1 Å of space group I4/m.", "Nearly all the compounds of Fr from which the hull is built are copies of like elements' compounds, so a missing competing phase is likelier than usual.", "The gap of a halide in r²SCAN is typically 25 to 35% too narrow, by our tests.", "With spin–orbit coupling a gap in r²SCAN is usually too narrow, so it needn't be nearer the real one than the gap without.", "r²SCAN can choose the wrong magnetic order, or give one to a crystal that really has none."], "caution": "The crystal's structure or ground state is in some doubt; see the notes after the results.", "values": {"mean_charges_e": {"Fr": 0.93, "K": 0.89, "Gd": 2.29, "F": -0.84}, "mean_basin_volumes_Å3": {"Fr": 40.6, "K": 18.4, "Gd": 14.3, "F": 17.6}}, "structure": {"cell": {"a": 6.766, "b": 6.766, "c": 6.773, "alpha": 60.06, "beta": 60.07, "gamma": 90}, "sites": [["Fr", "2i", 0.2499, 0.7499, 0.5], ["K", "1a", 0, 0, 0], ["Gd", "1e", 0.5, 0.5, 0], ["F", "2i", 0.2515, 0.2862, 1.0005], ["F", "2i", 0.2672, 0.272, 0.4618], ["F", "2i", 0.2888, 0.7506, 0.9953]], "relaxed_in": "r²SCAN", "starting_structure": "a guess, made by putting other elements into another crystal's structure, with its cell estimated from like compounds, by learned potentials and a fit to DFT's volumes"}, "ground_state": {"method": "r²SCAN", "program": "our DFT code", "energy_above_hull_meV_per_atom": 0, "magnetic_order": "ferromagnetic", "kind_of_order_is_decided_in_this_method": false}, "notes_on_the_results": {"notes": ["The remaining notes are on the crystal's structure and ground state.", "The magnetic order is undecided, since the lowest states are too close to rank with confidence."]}, "run_times": {"this_property": ["Our DFT code, r²SCAN single point with Bader charges (10 atoms, 6×6×6 k-mesh, spin-polarised): 84 s on 16 vCPUs (Intel Xeon)."]}}